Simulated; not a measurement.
{"formula": "CsLiSi2O5", "space_group": "P2_1", "property": "effective masses", "method": {"name": "r²SCAN without spin–orbit coupling or phonons, as the bare bands' conductivity masses, averaged over each edge's carriers at 300 K", "program": "The DFT code and BoltzTraP2 26.3.1", "known_error": "We have no test on bands as narrow as its holes', whose masses depend strongly on the functional, and whose real carriers often hop as small polarons, while in our tests the electrons' masses of 12 semiconductors were 8% off HSE06's."}, "notes": ["A carrier's mass is the harmonic mean over directions.", "The distance to the next band is the least at one k-point, among the states within 0.1 eV of the edge.", "Coordinates of k are in the reciprocal axes of the conventional cell.", "The remaining notes are on the crystal's structure and ground state.", "The gap in r²SCAN is typically 20 to 30% too narrow, by our tests."], "structure": {"cell": {"a": 6.244, "b": 4.938, "c": 8.377, "beta": 95.42}, "sites": [["Cs", "2a", 0.0385, 0, 0.178], ["Li", "2a", 0.1282, 0.0071, 0.5858], ["Si", "2a", 0.3726, 0.4799, 0.4353], ["Si", "2a", 0.4482, 0.0418, 0.8883], ["O", "2a", 0.1535, 0.3624, 0.4855], ["O", "2a", 0.2123, 0.994, 0.8095], ["O", "2a", 0.369, 0.493, 0.2389], ["O", "2a", 0.4154, 0.7958, 0.4985], ["O", "2a", 0.4821, 0.3537, 0.9541]], "relaxed_in": "r²SCAN", "starting_structure": "a guess, made by putting other elements into another crystal's structure, and relaxing or resizing it with learned potentials"}, "values": {"electron_mass_mₑ": 0.48, "electron_masses_by_direction_mₑ": {"at 8° from the normal to the ab plane": 0.46, "along b": 0.47, "at 8° from a": 0.5}, "electron_density_of_states_mass_mₑ": 0.47, "effective_density_of_conduction_states_at_300_K_per_cm3": 8.1e+18, "conduction_bottom_at": "Γ", "distance_to_the_next_conduction_band_eV": 1.71, "hole_mass_mₑ": 19, "hole_masses_by_direction_mₑ": {"along b": 13, "at 7° from the normal to the bc plane": 20, "at 7° from c": 33}, "hole_density_of_states_mass_mₑ": 17, "effective_density_of_valence_states_at_300_K_per_cm3": 1.8e+21, "valence_top_at": "zone-boundary point k = (0.5, 0, −0.5)", "distance_to_the_next_valence_band_eV": 0.03}, "ground_state": {"method": "r²SCAN", "program": "dft", "energy_above_hull_meV_per_atom": 0, "magnetic_order": "none"}, "run_times": {"this_property": ["r²SCAN single point with band energies, 5 runs (18 atoms, 36 k-points): from 10 s (bands at 63 k-points) to 21 s (bands at 255 k-points) on 16 vCPUs (AMD EPYC), summing to 81 s.", "r²SCAN single point with band energies, 2 runs (18 atoms, 36 k-points): 10 s (bands at 5 k-points) and 15 s (bands at 1 k-point) on 4 vCPUs (Intel Xeon).", "BoltzTraP2, band interpolation and Boltzmann transport (18 atoms, 5 bands, 543 irreducible k-points): 29 s on 4 vCPUs (AMD EPYC).", "Together these used 25 vCPU-minutes."]}}